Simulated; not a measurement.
{"material": "Pnma Ca₂Si(100) on P-3m1 ZrSe₂(0001)", "family": "junctions of semiconductors and insulators", "design": {"substrate": "ZrSe2", "film": "Ca2Si", "fit": 1}, "method": "One abrupt interface between two stoichiometric slabs in vacuum, at 0 K, with the film strained to the substrate. Indices are on the axes of each space group's standard setting. Each crystal was relaxed beforehand in r²SCAN+rVV10 in VASP. The learned potential PET-MAD ranked its faces and endings, and with D3 chose the arrangement, and but for magnetic metals and some other magnets set the film's thinning and inner displacements and each slab's far face, which DFT holds as they are. r²SCAN+rVV10 in our DFT code (PAW, 480 eV, dipole correction) relaxed up to 6 Å on each side of the interface, and the same atoms of each slab alone, for up to three pairs of endings. The values are those of the pair with the highest work of separation less the cost of its two cuts, which is the potential's less what the bare slabs gain in DFT. Band edges are those of the unstrained bulk crystals in HSE06, plus any spin–orbit shift from r²SCAN in VASP, lined up by the atoms' potentials in each slab's middle, and followed to the interface along any field there.", "check_against_measurements": {"summary": "The valence offsets were compared with published measurements on 103 pairs, whatever face was measured, and the conduction offsets on 40, many of them derived from measured gaps. They were 0.91 and 0.93 eV off (root mean square). Half of the valence offsets were within 0.38 eV, but 19 missed by over 1 eV, and the worst by 3.9 eV. Sorted afterwards, those with a face that is said to be made neutral by a partly filled plane, or with a warning of a field, did no better than predicting no change, and those with a gap of over 6 eV were about 1.2 eV off. The work and the dipole are unchecked. About a fifth of the library was added after this comparison: most of its magnets, ordered alloys and semimetals, every crystal of over 24 atoms, and those with Pr, Nd or a noble gas.", "properties": {"valence offset": {"bar": "missed, with a mean error in a change of 0.92 eV, against a bar of 0.35 and 1.76 for predicting no change", "least_change_taken_as_resolved": "0.95 eV"}, "conduction offset": {"bar": "missed, with a mean error in a change of 0.70 eV, against a bar of 0.35 and 1.42 for predicting no change", "least_change_taken_as_resolved": "0.95 eV"}}}, "warnings": ["Nothing tests how far the two crystals would react in time, or whether this interface could be grown. Other faces, endings or oxygen contents can give very different values."], "caution": "Some of these results are doubtful; see the notes after them.", "substrate": {"formula": "ZrSe2", "space_group": "P-3m1", "lattice_lengths_A": [3.796, 3.796, 6.192], "face": "(0001)", "cells_in_the_ending": 1, "outer_planes_before_relaxing": "Se, Zr at 1.6 Å", "on_the_relaxed_bare_face": "each element's outermost atom lies at a depth of 0.0 Å for Se and 1.6 Å for Zr", "hse06_gap_eV": 0.85, "r2scan_rvv10_gap_without_spin_orbit_coupling_eV": 0.6, "spin_orbit_coupling_included": true, "bare_ionisation_energy_eV": 5.94, "bare_electron_affinity_eV": 5.1}, "film": {"formula": "Ca2Si", "space_group": "Pnma", "lattice_lengths_A": [7.59, 4.809, 8.998], "face": "(100)", "cells_in_the_ending": 1, "outer_planes_before_relaxing": "Ca, Ca at 1.0 Å, Si₂ at 1.8 Å, Ca at 2.5 Å (the cut goes through a plane of Ca₂, and leaves it partly filled, with Ca)", "on_the_relaxed_bare_face": "each element's outermost atom lies at a depth of 0.0 Å for Ca and 1.1 Å for Si", "note": "The lattice lengths are the unstrained crystal's, and the bare levels the strained film's.", "hse06_gap_eV": 0.68, "r2scan_rvv10_gap_without_spin_orbit_coupling_eV": 0.5, "spin_orbit_coupling_included": false, "bare_ionisation_energy_eV": 2.53, "bare_electron_affinity_eV": 1.86}, "fit": "2 cells of Ca₂Si(100) on 7 of ZrSe₂(0001), with [010] along [5-4-10], in 87.3 Å² and 156 atoms; the film is strained by +4.4% and −3.3% in the plane and −0.2% along its normal", "values": {"valence_offset_eV": 0.58, "conduction_offset_eV": 0.41, "work_of_separation_J_per_m2": 1.05, "shortest_distance_across_A": 2.86, "interface_dipole_eV": -2.83, "alignment": "staggered (type II), with the lower conduction edge in ZrSe₂ and the higher valence edge in Ca₂Si"}, "standard_errors": {"valence_offset_eV": 0.2, "conduction_offset_eV": 0.2, "interface_dipole_eV": 0.2}, "definitions": {"valence_offset_eV": "The film's valence edge less the substrate's.", "conduction_offset_eV": "The film's conduction edge less the substrate's.", "work_of_separation_J_per_m2": "The energy to part the interface into two relaxed slabs, with the film still strained.", "shortest_distance_across_A": "The shortest distance between an atom of the substrate and one of the film.", "interface_dipole_eV": "How far joining raises the film's levels against the substrate's, from where a common vacuum level puts them.", "standard_errors": "Rough allowances for tied endings, a field in a slab, charge in r²SCAN's bands or a semimetal's gap on the k-mesh. They aren't statistical, and leave out the method's own error."}, "search": ["the learned potential PET-MAD, with D3's dispersion, relaxed 32 placings, and has a work of separation of 1.25 J/m² for this one", "ZrSe₂ ends, before relaxing and in one cell of its face, in Se, Zr at 1.6 Å", "Ca₂Si ends, before relaxing and in one cell of its face, in Ca, Ca at 1.0 Å, Si₂ at 1.8 Å, Ca at 2.5 Å (the cut goes through a plane of Ca₂, and leaves it partly filled, with Ca)"], "other_endings": [], "bonding": "shortest distance across 2.86 Å (Ca–Se, the film's atom first); contacts within 1.17 times their covalent radii and 0.7 Å of both atoms' shortest: Ca–Se 13.7 per nm² at 2.86–3.27 Å", "structure": {"cell_A": [[-1.898, 9.862, 0.0], [-7.592, -6.575, 0.0], [0.0, 0.0, 60.48]], "symbols": "Se Zr Se Se Zr Se Se Zr Se Se Zr Se Se Zr Se Se Zr Se Se Zr Se Se Zr Se Se Zr Se Se Zr Se Se Zr Se Se Zr Se Se Zr Se Se Zr Se Se Zr Se Se Zr Se Se Zr Se Se Zr Se Se Zr Se Se Zr Se Se Zr Se Se Zr Se Se Zr Se Se Zr Se Se Zr Se Se Zr Se Se Zr Se Se Zr Se Ca Ca Si Si Ca Ca Ca Ca Si Si Ca Ca Ca Ca Si Si Ca Ca Ca Ca Si Si Ca Ca Ca Ca Si Si Ca Ca Ca Ca Si Si Ca Ca Ca Ca Si Si Ca Ca Ca Ca Si Si Ca Ca Ca Ca Si Si Ca Ca Ca Ca Si Si Ca Ca Ca Ca Si Si Ca Ca Ca Ca Si Si Ca Ca", "substrate_atoms": 84, "positions_from_the_learned_potential_A": [[-3.79, -2.19, 7.43], [-5.7, -3.3, 8.99], [-5.7, -1.09, 10.55], [-3.8, -2.19, 13.57], [-5.69, -3.29, 15.14], [-5.69, -1.1, 16.71], [-3.8, -2.19, 19.76], [-5.69, -3.29, 21.33], [-5.69, -1.1, 22.9], [-3.77, -2.2, 25.86], [-5.65, -3.3, 27.4], [-5.66, -1.12, 29.08], [-5.69, 1.1, 7.43], [-7.6, -0.01, 8.99], [-7.59, 2.19, 10.55], [-5.69, 1.1, 13.57], [-7.59, -0.0, 15.14], [-7.59, 2.19, 16.71], [-5.69, 1.1, 19.76], [-7.59, -0.0, 21.33], [-7.59, 2.19, 22.9], [-5.71, 1.09, 25.92], [-7.6, -0.04, 27.43], [-7.62, 2.18, 29.12], [-1.9, 1.1, 7.43], [-3.8, -0.01, 8.99], [-3.8, 2.19, 10.55], [-1.9, 1.1, 13.57], [-3.8, -0.0, 15.14], [-3.8, 2.19, 16.71], [-1.9, 1.1, 19.76], [-3.8, -0.0, 21.33], [-3.8, 2.19, 22.9], [-1.87, 1.08, 25.87], [-3.77, -0.01, 27.39], [-3.77, 2.18, 29.05], [-3.79, 4.38, 7.43], [-5.7, 3.28, 8.99], [-5.7, 5.48, 10.55], [-3.8, 4.38, 13.57], [-5.69, 3.29, 15.14], [-5.69, 5.48, 16.71], [-3.8, 4.38, 19.76], [-5.69, 3.29, 21.33], [-5.69, 5.48, 22.9], [-3.82, 4.37, 25.89], [-5.7, 3.3, 27.45], [-5.69, 5.47, 29.09], [-7.59, 4.38, 7.43], [-1.9, 9.85, 8.99], [-7.59, -4.38, 10.55], [-7.59, 4.38, 13.57], [0.0, 0.0, 15.14], [-7.59, -4.38, 16.71], [-7.59, 4.38, 19.76], [0.0, 0.0, 21.33], [-7.59, -4.38, 22.9], [-7.59, 4.36, 25.89], [-1.9, 9.83, 27.42], [-7.53, -4.39, 29.04], [-7.59, -2.19, 7.43], [-1.9, 3.28, 8.99], [-1.9, 5.48, 10.55], [-7.59, -2.19, 13.57], [-1.9, 3.29, 15.14], [-1.9, 5.48, 16.71], [-7.59, -2.19, 19.76], [-1.9, 3.29, 21.33], [-1.9, 5.48, 22.9], [-7.58, -2.19, 25.87], [-1.89, 3.3, 27.39], [-1.91, 5.42, 29.1], [-1.9, 7.67, 7.43], [-3.8, 6.57, 8.99], [-1.9, -1.09, 10.55], [-1.9, 7.67, 13.57], [-3.8, 6.57, 15.14], [-1.9, -1.1, 16.71], [-1.9, 7.67, 19.76], [-3.8, 6.57, 21.33], [-1.9, -1.1, 22.9], [-1.89, 7.64, 25.91], [-3.82, 6.56, 27.44], [-1.93, -1.06, 29.06], [-4.31, -0.34, 53.05], [-7.82, -1.01, 52.5], [-5.53, -3.12, 51.95], [-2.82, 5.07, 51.43], [-4.61, 7.28, 50.89], [-7.95, -3.59, 49.95], [-5.32, -0.52, 49.63], [-2.88, 5.06, 48.49], [-4.83, 7.24, 47.89], [-7.68, -0.98, 47.8], [-5.74, -3.16, 47.14], [-1.53, 2.77, 46.08], [-4.17, -0.3, 45.83], [-7.55, -0.95, 44.77], [-5.61, -3.13, 44.11], [-2.76, 5.09, 44.02], [-4.71, 7.27, 43.35], [-7.96, -3.59, 42.29], [-5.32, -0.52, 42.04], [-2.89, 5.06, 40.98], [-4.83, 7.24, 40.32], [-7.68, -0.98, 40.23], [-5.74, -3.16, 39.57], [-1.53, 2.77, 38.5], [-4.17, -0.3, 38.26], [-7.55, -0.95, 37.2], [-5.61, -3.13, 36.53], [-2.76, 5.09, 36.66], [-4.69, 7.26, 35.85], [-7.79, -3.61, 34.51], [-5.31, -0.61, 34.38], [-2.93, 5.12, 33.62], [-4.88, 7.23, 32.94], [-7.73, -1.02, 32.65], [-5.49, -3.21, 31.33], [-1.71, 3.03, 31.13], [-5.26, 4.6, 53.05], [-6.87, -5.94, 52.5], [-6.48, 1.81, 51.95], [-1.87, 0.14, 51.43], [-3.66, 2.35, 50.89], [-8.9, 1.34, 49.95], [-6.27, 4.41, 49.63], [-1.93, 0.13, 48.49], [-3.88, 2.31, 47.89], [-8.63, 3.95, 47.8], [-6.69, 1.78, 47.14], [-2.48, 7.7, 46.08], [-5.12, 4.63, 45.83], [-8.5, 3.98, 44.77], [-6.56, 1.8, 44.11], [-1.81, 0.16, 44.02], [-3.76, 2.34, 43.35], [-8.91, 1.34, 42.29], [-6.27, 4.41, 42.04], [-1.94, 0.13, 40.98], [-3.88, 2.31, 40.32], [-8.63, 3.95, 40.23], [-6.69, 1.78, 39.57], [-2.48, 7.7, 38.5], [-5.12, 4.63, 38.26], [-8.5, 3.98, 37.2], [-6.56, 1.8, 36.53], [-1.82, 0.15, 36.58], [-3.74, 2.34, 35.9], [-8.64, 1.45, 34.45], [-6.24, 4.33, 34.13], [-2.06, 0.1, 33.39], [-3.92, 2.37, 33.04], [-6.89, -5.86, 32.64], [-5.75, 1.07, 31.14], [-2.11, 7.68, 31.08]], "relaxed_positions_A": [[-3.79, -2.19, 7.43], [-5.7, -3.3, 8.99], [-5.7, -1.09, 10.55], [-3.8, -2.19, 13.57], [-5.69, -3.29, 15.14], [-5.69, -1.1, 16.71], [-3.8, -2.19, 19.76], [-5.69, -3.29, 21.33], [-5.69, -1.1, 22.9], [-3.77, -2.19, 25.9], [-5.65, -3.3, 27.43], [-5.68, -1.12, 29.11], [-5.69, 1.1, 7.43], [-7.6, -0.01, 8.99], [-7.59, 2.19, 10.55], [-5.69, 1.1, 13.57], [-7.59, 0.0, 15.14], [-7.59, 2.19, 16.71], [-5.69, 1.1, 19.76], [-7.59, 0.0, 21.33], [-7.59, 2.19, 22.9], [-5.7, 1.1, 25.95], [-7.59, -0.02, 27.47], [-7.62, 2.21, 29.15], [-1.9, 1.1, 7.43], [-3.8, -0.01, 8.99], [-3.8, 2.19, 10.55], [-1.9, 1.1, 13.57], [-3.8, 0.0, 15.14], [-3.8, 2.19, 16.71], [-1.9, 1.1, 19.76], [-3.8, 0.0, 21.33], [-3.8, 2.19, 22.9], [-1.89, 1.09, 25.89], [-3.79, -0.01, 27.45], [-3.78, 2.19, 29.09], [-3.79, 4.38, 7.43], [-5.7, 3.28, 8.99], [-5.7, 5.48, 10.55], [-3.8, 4.38, 13.57], [-5.69, 3.29, 15.14], [-5.69, 5.48, 16.71], [-3.8, 4.38, 19.76], [-5.69, 3.29, 21.33], [-5.69, 5.48, 22.9], [-3.82, 4.38, 25.91], [-5.7, 3.31, 27.49], [-5.7, 5.48, 29.13], [-7.59, 4.38, 7.43], [-1.9, 9.85, 8.99], [-7.59, -4.38, 10.55], [-7.59, 4.38, 13.57], [0.0, 0.0, 15.14], [-7.59, -4.38, 16.71], [-7.59, 4.38, 19.76], [0.0, 0.0, 21.33], [-7.59, -4.38, 22.9], [-7.6, 4.37, 25.91], [-1.92, 9.84, 27.45], [-7.53, -4.4, 29.07], [-7.59, -2.19, 7.43], [-1.9, 3.28, 8.99], [-1.9, 5.48, 10.55], [-7.59, -2.19, 13.57], [-1.9, 3.29, 15.14], [-1.9, 5.48, 16.71], [-7.59, -2.19, 19.76], [-1.9, 3.29, 21.33], [-1.9, 5.48, 22.9], [-7.59, -2.18, 25.9], [-1.9, 3.29, 27.41], [-1.9, 5.42, 29.11], [-1.9, 7.67, 7.43], [-3.8, 6.57, 8.99], [-1.9, -1.09, 10.55], [-1.9, 7.67, 13.57], [-3.8, 6.57, 15.14], [-1.9, -1.1, 16.71], [-1.9, 7.67, 19.76], [-3.8, 6.57, 21.33], [-1.9, -1.1, 22.9], [-1.9, 7.65, 25.94], [-3.82, 6.56, 27.49], [-1.94, -1.07, 29.11], [-4.27, -0.33, 53.01], [-7.77, -1.01, 52.46], [-5.48, -3.12, 51.91], [-2.78, 5.08, 51.39], [-4.56, 7.29, 50.85], [-7.9, -3.58, 49.91], [-5.27, -0.52, 49.59], [-2.84, 5.06, 48.45], [-4.79, 7.24, 47.86], [-7.63, -0.98, 47.76], [-5.69, -3.15, 47.1], [-1.48, 2.77, 46.04], [-4.12, -0.3, 45.79], [-7.51, -0.95, 44.73], [-5.56, -3.12, 44.07], [-2.72, 5.09, 43.98], [-4.66, 7.27, 43.31], [-7.92, -3.58, 42.25], [-5.28, -0.52, 42.01], [-2.84, 5.07, 40.94], [-4.79, 7.24, 40.28], [-7.63, -0.98, 40.19], [-5.69, -3.15, 39.53], [-1.48, 2.77, 38.47], [-4.12, -0.3, 38.22], [-7.51, -0.95, 37.16], [-5.56, -3.12, 36.49], [-2.7, 5.09, 36.6], [-4.65, 7.25, 35.86], [-7.84, -3.59, 34.54], [-5.31, -0.58, 34.36], [-2.94, 5.11, 33.6], [-4.93, 7.18, 32.97], [-7.74, -1.02, 32.63], [-5.54, -3.21, 31.37], [-1.72, 3.08, 31.12], [-5.22, 4.6, 53.01], [-6.82, -5.94, 52.46], [-6.43, 1.82, 51.91], [-1.83, 0.15, 51.39], [-3.62, 2.36, 50.85], [-8.85, 1.35, 49.91], [-6.22, 4.41, 49.59], [-1.89, 0.13, 48.45], [-3.84, 2.31, 47.86], [-8.58, 3.95, 47.76], [-6.64, 1.78, 47.1], [-2.43, 7.7, 46.04], [-5.07, 4.64, 45.79], [-8.46, 3.98, 44.73], [-6.51, 1.81, 44.07], [-1.77, 0.16, 43.98], [-3.71, 2.34, 43.31], [-8.87, 1.35, 42.25], [-6.23, 4.41, 42.01], [-1.89, 0.13, 40.94], [-3.84, 2.31, 40.28], [-8.58, 3.95, 40.19], [-6.64, 1.78, 39.53], [-2.43, 7.7, 38.47], [-5.07, 4.64, 38.22], [-8.46, 3.98, 37.16], [-6.51, 1.81, 36.49], [-1.75, 0.16, 36.45], [-3.72, 2.35, 35.9], [-8.7, 1.42, 34.51], [-6.22, 4.32, 34.15], [-2.11, 0.07, 33.28], [-3.92, 2.36, 33.04], [-6.91, -5.9, 32.68], [-5.75, 1.08, 31.11], [-2.06, 7.66, 31.08]], "largest_force_eV_per_A": 0.03}, "notes_on_the_results": {"warnings": ["Ca₂Si's bare levels, and so the dipole, are those of its partly filled plane, and may be far from a real surface's. So may the line-up, where the crystals hardly bond.", "In r²SCAN's narrower gaps the two crystals' bands overlap, so charge that passes between them may make the offsets too small.", "The joined cell has rearranged, moving an atom of Ca in Ca₂Si by 1.4 Å, and another search could end elsewhere."]}, "run_times": ["structure search with the learned potential PET-MAD and D3 (156 atoms): 183 s on 16 vCPUs (AMD EPYC).", "r²SCAN+rVV10 potentials and edges of a bulk crystal in our DFT code, 2 runs (3 to 12 atoms): 6 to 7 s each on 16 vCPUs (AMD EPYC).", "HSE06 band edges of a bulk crystal in our DFT code, 2 runs (3 to 12 atoms): 7 to 19 s each on 16 vCPUs (AMD EPYC, Intel Xeon).", "r²SCAN+rVV10 relaxation of a slab in our DFT code, 3 runs (72 to 156 atoms): 48 to 1,087 s each on 16 vCPUs (Intel Xeon).", "r²SCAN+rVV10 single point of a slab in our DFT code (156 atoms): 526 s on 60 vCPUs (Intel Xeon).", "r²SCAN+rVV10 single point of a slab in our DFT code, 2 runs (72 to 84 atoms): 134 to 360 s each on 16 vCPUs (AMD EPYC, Intel Xeon)."]}